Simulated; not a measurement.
{"material": "I4/mmm Ba₂ZrO₄(001) on P6₃/mmc InSe(0001)", "family": "junctions of semiconductors and insulators", "design": {"substrate": "InSe", "film": "Ba2ZrO4", "fit": 1}, "method": "One abrupt interface between two stoichiometric slabs in vacuum, at 0 K, with the film strained to the substrate. Indices are on the axes of each space group's standard setting. Each crystal was relaxed beforehand in r²SCAN+rVV10 in VASP. The learned potential PET-MAD ranked its faces and endings, and with D3 chose the arrangement, and but for magnetic metals and some other magnets set the film's thinning and inner displacements and each slab's far face, which DFT holds as they are. r²SCAN+rVV10 in our DFT code (PAW, 480 eV, dipole correction) relaxed up to 6 Å on each side of the interface, and the same atoms of each slab alone, for up to three pairs of endings. The values are those of the pair with the highest work of separation less the cost of its two cuts, which is the potential's less what the bare slabs gain in DFT. Band edges are those of the unstrained bulk crystals in HSE06, plus any spin–orbit shift from r²SCAN in VASP, lined up by the atoms' potentials in each slab's middle, and followed to the interface along any field there.", "check_against_measurements": {"summary": "The valence offsets were compared with published measurements on 103 pairs, whatever face was measured, and the conduction offsets on 40, many of them derived from measured gaps. They were 0.91 and 0.93 eV off (root mean square). Half of the valence offsets were within 0.38 eV, but 19 missed by over 1 eV, and the worst by 3.9 eV. Sorted afterwards, those with a face that is said to be made neutral by a partly filled plane, or with a warning of a field, did no better than predicting no change, and those with a gap of over 6 eV were about 1.2 eV off. The work and the dipole are unchecked. About a fifth of the library was added after this comparison: most of its magnets, ordered alloys and semimetals, every crystal of over 24 atoms, and those with Pr, Nd or a noble gas.", "properties": {"valence offset": {"bar": "missed, with a mean error in a change of 0.92 eV, against a bar of 0.35 and 1.76 for predicting no change", "least_change_taken_as_resolved": "0.95 eV"}, "conduction offset": {"bar": "missed, with a mean error in a change of 0.70 eV, against a bar of 0.35 and 1.42 for predicting no change", "least_change_taken_as_resolved": "0.95 eV"}}}, "known_limit": "Our DFT code often warns that a k-mesh, which is shifted off Γ, lacks the crystal's symmetry. For 107 bulk crystals with that warning, the HSE06 gaps were within 0.1 eV of VASP's. Its effect on the slabs is untested.", "warnings": ["Nothing tests how far the two crystals would react in time, or whether this interface could be grown. Other faces, endings or oxygen contents can give very different values."], "caution": "Some of these results are doubtful; see the notes after them.", "substrate": {"formula": "InSe", "space_group": "P6_3/mmc", "lattice_lengths_A": [4.026, 4.026, 16.911], "face": "(0001)", "cells_in_the_ending": 1, "outer_planes_before_relaxing": "Se, In at 1.3 Å", "on_the_relaxed_bare_face": "each element's outermost atom lies at a depth of 0.0 Å for Se and 1.3 Å for In", "hse06_gap_eV": 1.12, "r2scan_rvv10_gap_without_spin_orbit_coupling_eV": 0.81, "spin_orbit_coupling_included": true, "bare_ionisation_energy_eV": 5.69, "bare_electron_affinity_eV": 4.57}, "film": {"formula": "Ba2ZrO4", "space_group": "I4/mmm", "lattice_lengths_A": [4.182, 4.182, 13.431], "face": "(001)", "cells_in_the_ending": 1, "outer_planes_before_relaxing": "BaO, ZrO₂ at 2.1 Å", "on_the_relaxed_bare_face": "each element's outermost atom lies at a depth of 0.0 Å for O, 0.1 Å for Ba and 2.1 Å for Zr", "note": "The lattice lengths are the unstrained crystal's, and the bare levels the strained film's.", "hse06_gap_eV": 4.61, "r2scan_rvv10_gap_without_spin_orbit_coupling_eV": 3.61, "spin_orbit_coupling_included": true, "bare_ionisation_energy_eV": 4.61, "bare_electron_affinity_eV": 0.0}, "fit": "5 cells of Ba₂ZrO₄(001) on 6 of InSe(0001), with [010] along [11-20], in 84.2 Å² and 177 atoms; the film is strained by +0.1% and −3.7% in the plane and +1.5% along its normal", "values": {"valence_offset_eV": 0.49, "conduction_offset_eV": 3.98, "work_of_separation_J_per_m2": 0.3, "shortest_distance_across_A": 3.21, "interface_dipole_eV": -0.59, "alignment": "staggered (type II), with the lower conduction edge in InSe and the higher valence edge in Ba₂ZrO₄"}, "standard_errors": {"valence_offset_eV": 0.2, "conduction_offset_eV": 0.2, "interface_dipole_eV": 0.2}, "definitions": {"valence_offset_eV": "The film's valence edge less the substrate's.", "conduction_offset_eV": "The film's conduction edge less the substrate's.", "work_of_separation_J_per_m2": "The energy to part the interface into two relaxed slabs, with the film still strained.", "shortest_distance_across_A": "The shortest distance between an atom of the substrate and one of the film.", "interface_dipole_eV": "How far joining raises the film's levels against the substrate's, from where a common vacuum level puts them.", "standard_errors": "Rough allowances for tied endings, a field in a slab, charge in r²SCAN's bands or a semimetal's gap on the k-mesh. They aren't statistical, and leave out the method's own error."}, "search": ["the learned potential PET-MAD, with D3's dispersion, relaxed 32 placings, and has a work of separation of 0.51 J/m² for this one", "InSe ends, before relaxing and in one cell of its face, in Se, In at 1.3 Å", "Ba₂ZrO₄ ends, before relaxing and in one cell of its face, in BaO, ZrO₂ at 2.1 Å"], "other_endings": [], "bonding": "shortest distance across 3.21 Å (O–Se, the film's atom first); contacts within 1.17 times their covalent radii and 0.7 Å of both atoms' shortest: Ba–Se 5.9 per nm² at 3.45–3.87 Å", "structure": {"cell_A": [[4.026, 0.0, 0.0], [0.0, 20.918, 0.0], [0.0, 0.0, 57.6]], "symbols": "Se In In Se Se In In Se Se In In Se Se In In Se Se In In Se Se In In Se Se In In Se Se In In Se Se In In Se Se In In Se Se In In Se Se In In Se Se In In Se Se In In Se Se In In Se Se In In Se Se In In Se Se In In Se O Ba Zr O O Ba O O Ba Zr O O Ba O O Ba Zr O O Ba O O Ba Zr O O Ba O O Ba Zr O O Ba O O Ba Zr O O Ba O O Ba Zr O O Ba O O Ba Zr O O Ba O O Ba Zr O O Ba O O Ba Zr O O Ba O O Ba Zr O O Ba O O Ba Zr O O Ba O O Ba Zr O O Ba O O Ba Zr O O Ba O O Ba Zr O O Ba O", "substrate_atoms": 72, "positions_from_the_learned_potential_A": [[0.01, 2.33, 7.16], [2.02, 1.17, 8.43], [2.01, 1.16, 11.23], [0.0, 2.32, 12.5], [2.01, 1.16, 15.63], [0.0, 2.32, 16.9], [0.0, 2.32, 19.69], [2.01, 1.16, 20.95], [0.0, 2.32, 24.08], [2.01, 1.16, 25.34], [2.02, 1.16, 28.14], [0.02, 2.31, 29.45], [2.02, 5.82, 7.16], [0.01, 4.66, 8.43], [0.0, 4.65, 11.23], [2.01, 5.81, 12.5], [0.0, 4.65, 15.63], [2.01, 5.81, 16.9], [2.01, 5.81, 19.69], [0.0, 4.65, 20.95], [2.01, 5.81, 24.08], [4.02, 4.65, 25.33], [0.02, 4.62, 28.13], [2.02, 5.75, 29.47], [0.01, 9.3, 7.16], [2.02, 8.14, 8.43], [2.01, 8.13, 11.23], [0.0, 9.3, 12.5], [2.01, 8.13, 15.63], [0.0, 9.3, 16.9], [0.0, 9.3, 19.69], [2.01, 8.13, 20.95], [0.0, 9.3, 24.08], [2.01, 8.13, 25.33], [2.03, 8.06, 28.12], [0.01, 9.27, 29.37], [2.02, 12.79, 7.16], [0.01, 11.63, 8.43], [0.0, 11.62, 11.23], [2.01, 12.78, 12.5], [0.0, 11.62, 15.63], [2.01, 12.78, 16.9], [2.01, 12.78, 19.69], [0.0, 11.62, 20.95], [2.01, 12.78, 24.08], [4.02, 11.63, 25.33], [0.03, 11.62, 28.14], [2.04, 12.79, 29.45], [0.01, 16.28, 7.16], [2.02, 15.11, 8.43], [2.01, 15.11, 11.23], [0.0, 16.27, 12.5], [2.01, 15.11, 15.63], [0.0, 16.27, 16.9], [0.0, 16.27, 19.69], [2.01, 15.11, 20.95], [0.0, 16.27, 24.08], [2.01, 15.11, 25.33], [2.03, 15.11, 28.13], [0.01, 16.29, 29.38], [2.02, 19.76, 7.16], [0.01, 18.6, 8.43], [0.0, 18.59, 11.23], [2.01, 19.76, 12.5], [0.0, 18.59, 15.63], [2.01, 19.76, 16.9], [2.01, 19.76, 19.69], [0.0, 18.59, 20.95], [2.01, 19.76, 24.08], [4.02, 18.6, 25.34], [4.02, 18.66, 28.14], [2.01, 19.78, 29.49], [2.26, 2.51, 50.44], [0.25, 0.42, 50.35], [2.26, 2.51, 48.35], [0.25, 2.5, 48.33], [2.26, 0.42, 48.36], [0.25, 0.42, 46.31], [2.26, 2.52, 46.18], [0.25, 0.42, 43.67], [2.27, 2.51, 43.56], [0.25, 0.42, 41.53], [2.27, 0.42, 41.53], [0.25, 2.51, 41.53], [2.27, 2.51, 39.51], [0.25, 0.42, 39.39], [2.26, 2.52, 36.9], [0.24, 0.41, 36.73], [2.26, 2.51, 34.7], [0.25, 2.49, 34.75], [2.27, 0.42, 34.7], [0.24, 0.44, 32.63], [2.25, 2.5, 32.64], [2.26, 19.25, 50.44], [0.25, 17.16, 50.35], [2.26, 19.25, 48.35], [0.25, 19.23, 48.33], [2.26, 17.15, 48.36], [0.25, 17.15, 46.31], [2.26, 19.25, 46.18], [0.25, 17.15, 43.67], [2.27, 19.24, 43.56], [0.25, 17.15, 41.53], [2.27, 17.15, 41.53], [0.25, 19.25, 41.53], [2.27, 19.25, 39.51], [0.25, 17.15, 39.39], [2.28, 19.27, 36.93], [0.25, 17.16, 36.74], [2.27, 19.25, 34.72], [0.26, 19.23, 34.81], [2.27, 17.15, 34.76], [0.25, 17.15, 32.69], [2.29, 19.2, 32.67], [2.26, 15.07, 50.44], [0.25, 12.97, 50.35], [2.26, 15.06, 48.35], [0.25, 15.05, 48.33], [2.26, 12.97, 48.36], [0.25, 12.97, 46.31], [2.26, 15.07, 46.18], [0.25, 12.97, 43.67], [2.27, 15.06, 43.56], [0.25, 12.97, 41.53], [2.27, 12.97, 41.53], [0.25, 15.06, 41.53], [2.27, 15.06, 39.51], [0.25, 12.97, 39.39], [2.26, 15.06, 36.92], [0.25, 12.97, 36.75], [2.26, 15.06, 34.72], [0.25, 15.04, 34.79], [2.26, 12.97, 34.73], [0.25, 12.98, 32.64], [2.25, 15.06, 32.66], [2.26, 10.88, 50.44], [0.25, 8.79, 50.35], [2.26, 10.88, 48.35], [0.25, 10.86, 48.33], [2.26, 8.79, 48.36], [0.25, 8.79, 46.31], [2.26, 10.89, 46.18], [0.25, 8.79, 43.67], [2.27, 10.88, 43.56], [0.25, 8.79, 41.53], [2.27, 8.79, 41.53], [0.25, 10.88, 41.53], [2.27, 10.88, 39.51], [0.25, 8.79, 39.39], [2.26, 10.89, 36.93], [0.25, 8.78, 36.75], [2.26, 10.88, 34.73], [0.25, 10.85, 34.8], [2.27, 8.78, 34.77], [0.25, 8.79, 32.71], [2.26, 10.87, 32.67], [2.26, 6.7, 50.44], [0.25, 4.6, 50.35], [2.26, 6.7, 48.35], [0.25, 6.68, 48.33], [2.26, 4.6, 48.36], [0.25, 4.6, 46.31], [2.26, 6.7, 46.18], [0.25, 4.6, 43.67], [2.27, 6.69, 43.56], [0.25, 4.6, 41.53], [2.27, 4.6, 41.53], [0.25, 6.69, 41.53], [2.27, 6.69, 39.51], [0.25, 4.6, 39.39], [2.27, 6.67, 36.92], [0.25, 4.6, 36.74], [2.27, 6.69, 34.72], [0.25, 6.66, 34.8], [2.27, 4.6, 34.69], [0.23, 4.6, 32.63], [2.29, 6.74, 32.67]], "relaxed_positions_A": [[0.01, 2.33, 7.16], [2.02, 1.17, 8.43], [2.01, 1.16, 11.23], [0.0, 2.32, 12.5], [2.01, 1.16, 15.63], [0.0, 2.32, 16.9], [0.0, 2.32, 19.69], [2.01, 1.16, 20.95], [0.0, 2.32, 24.08], [2.01, 1.17, 25.36], [2.01, 1.16, 28.15], [0.0, 2.32, 29.43], [2.02, 5.82, 7.16], [0.01, 4.66, 8.43], [0.0, 4.65, 11.23], [2.01, 5.81, 12.5], [0.0, 4.65, 15.63], [2.01, 5.81, 16.9], [2.01, 5.81, 19.69], [0.0, 4.65, 20.95], [2.01, 5.81, 24.08], [4.02, 4.64, 25.35], [0.01, 4.63, 28.13], [2.02, 5.78, 29.45], [0.01, 9.3, 7.16], [2.02, 8.14, 8.43], [2.01, 8.13, 11.23], [0.0, 9.3, 12.5], [2.01, 8.13, 15.63], [0.0, 9.3, 16.9], [0.0, 9.3, 19.69], [2.01, 8.13, 20.95], [0.0, 9.3, 24.08], [2.01, 8.12, 25.34], [2.0, 8.07, 28.12], [-0.01, 9.28, 29.33], [2.02, 12.79, 7.16], [0.01, 11.63, 8.43], [0.0, 11.62, 11.23], [2.01, 12.78, 12.5], [0.0, 11.62, 15.63], [2.01, 12.78, 16.9], [2.01, 12.78, 19.69], [0.0, 11.62, 20.95], [2.01, 12.78, 24.08], [4.03, 11.62, 25.34], [0.01, 11.64, 28.13], [2.03, 12.79, 29.43], [0.01, 16.28, 7.16], [2.02, 15.11, 8.43], [2.01, 15.11, 11.23], [0.0, 16.27, 12.5], [2.01, 15.11, 15.63], [0.0, 16.27, 16.9], [0.0, 16.27, 19.69], [2.01, 15.11, 20.95], [0.0, 16.27, 24.08], [2.01, 15.11, 25.35], [2.01, 15.1, 28.14], [-0.0, 16.29, 29.36], [2.02, 19.76, 7.16], [0.01, 18.6, 8.43], [0.0, 18.59, 11.23], [2.01, 19.76, 12.5], [0.0, 18.59, 15.63], [2.01, 19.76, 16.9], [2.01, 19.76, 19.69], [0.0, 18.59, 20.95], [2.01, 19.76, 24.08], [4.02, 18.6, 25.35], [4.03, 18.66, 28.14], [2.01, 19.77, 29.48], [2.26, 2.51, 50.44], [0.25, 0.42, 50.35], [2.26, 2.51, 48.35], [0.25, 2.5, 48.34], [2.26, 0.42, 48.36], [0.25, 0.42, 46.31], [2.26, 2.52, 46.19], [0.25, 0.42, 43.68], [2.27, 2.51, 43.56], [0.25, 0.42, 41.54], [2.27, 0.42, 41.54], [0.25, 2.51, 41.54], [2.27, 2.51, 39.51], [0.25, 0.42, 39.4], [2.26, 2.51, 36.87], [0.25, 0.42, 36.76], [2.26, 2.51, 34.71], [0.25, 2.5, 34.71], [2.27, 0.42, 34.69], [0.25, 0.43, 32.69], [2.26, 2.5, 32.61], [2.26, 19.25, 50.44], [0.25, 17.15, 50.35], [2.26, 19.25, 48.35], [0.25, 19.23, 48.34], [2.26, 17.15, 48.36], [0.25, 17.15, 46.31], [2.26, 19.25, 46.19], [0.25, 17.15, 43.68], [2.27, 19.24, 43.56], [0.25, 17.15, 41.54], [2.27, 17.15, 41.54], [0.25, 19.24, 41.54], [2.27, 19.24, 39.51], [0.25, 17.15, 39.4], [2.27, 19.25, 36.88], [0.25, 17.15, 36.76], [2.27, 19.25, 34.72], [0.26, 19.24, 34.74], [2.27, 17.15, 34.73], [0.26, 17.15, 32.73], [2.28, 19.22, 32.63], [2.26, 15.06, 50.44], [0.25, 12.97, 50.35], [2.26, 15.06, 48.35], [0.25, 15.05, 48.34], [2.26, 12.97, 48.36], [0.25, 12.97, 46.31], [2.26, 15.07, 46.19], [0.25, 12.97, 43.68], [2.27, 15.06, 43.56], [0.25, 12.97, 41.54], [2.27, 12.97, 41.54], [0.25, 15.06, 41.54], [2.27, 15.06, 39.51], [0.25, 12.97, 39.4], [2.26, 15.06, 36.88], [0.25, 12.97, 36.76], [2.26, 15.06, 34.72], [0.25, 15.06, 34.74], [2.26, 12.97, 34.72], [0.25, 12.98, 32.7], [2.26, 15.05, 32.63], [2.26, 10.88, 50.44], [0.25, 8.79, 50.35], [2.26, 10.88, 48.35], [0.25, 10.86, 48.34], [2.26, 8.78, 48.36], [0.25, 8.78, 46.31], [2.26, 10.88, 46.19], [0.25, 8.78, 43.68], [2.27, 10.88, 43.56], [0.25, 8.78, 41.54], [2.27, 8.78, 41.54], [0.25, 10.88, 41.54], [2.27, 10.88, 39.51], [0.25, 8.78, 39.4], [2.27, 10.88, 36.88], [0.25, 8.79, 36.76], [2.27, 10.88, 34.72], [0.25, 10.86, 34.75], [2.27, 8.78, 34.74], [0.26, 8.79, 32.74], [2.27, 10.87, 32.64], [2.26, 6.7, 50.44], [0.25, 4.6, 50.35], [2.26, 6.7, 48.35], [0.25, 6.68, 48.34], [2.26, 4.6, 48.36], [0.25, 4.6, 46.31], [2.26, 6.7, 46.19], [0.25, 4.6, 43.68], [2.27, 6.69, 43.56], [0.25, 4.6, 41.54], [2.27, 4.6, 41.54], [0.25, 6.69, 41.54], [2.27, 6.69, 39.51], [0.25, 4.6, 39.4], [2.27, 6.67, 36.88], [0.25, 4.6, 36.76], [2.27, 6.69, 34.72], [0.26, 6.67, 34.74], [2.27, 4.6, 34.69], [0.25, 4.6, 32.69], [2.28, 6.71, 32.63]], "largest_force_eV_per_A": 0.07}, "notes_on_the_results": {"warnings": ["In the slab of Ba₂ZrO₄, the elements' potentials have shifted from the bulk's by amounts that differ by 0.29 eV, and their mean places its edges.", "In r²SCAN's narrower gaps the two crystals' bands overlap, so charge that passes between them may make the offsets too small."]}, "run_times": ["structure search with the learned potential PET-MAD and D3 (177 atoms): 184 s on 16 vCPUs (Intel Xeon).", "r²SCAN+rVV10 potentials and edges of a bulk crystal in our DFT code, 2 runs (7 to 8 atoms): 8 s each on 16 vCPUs (AMD EPYC, Intel Xeon).", "HSE06 band edges of a bulk crystal in our DFT code, 2 runs (7 to 8 atoms): 9 to 14 s each on 16 vCPUs (AMD EPYC, Intel Xeon).", "r²SCAN+rVV10 relaxation of a slab in our DFT code, 3 runs (72 to 177 atoms): 93 to 1,451 s each on 16 vCPUs (AMD EPYC, Intel Xeon).", "r²SCAN+rVV10 single point of a slab in our DFT code (177 atoms): 320 s on 60 vCPUs (Intel Xeon).", "r²SCAN+rVV10 single point of a slab in our DFT code, 2 runs (72 to 105 atoms): 95 to 230 s each on 16 vCPUs (AMD EPYC, Intel Xeon)."]}